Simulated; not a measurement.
{"formula": "RaSr4Cl10", "space_group": "R-3m", "property": "effective masses", "method": {"name": "r²SCAN+rVV10 without spin–orbit coupling or phonons, as the bare bands' conductivity masses, averaged over each edge's carriers at 300 K", "program": "The DFT code and BoltzTraP2 26.3.1", "known_error": "In our tests against HSE06 with spin–orbit coupling, r²SCAN's mean masses were 8% off for the electrons of 12 semiconductors and 13% off for the holes of nine, which were mostly too light."}, "notes": ["A carrier's mass is the harmonic mean over directions.", "The distance to the next band is the least at one k-point, among the states within 0.1 eV of the edge.", "Coordinates of k are in the reciprocal axes of the conventional cell.", "The remaining notes are on the crystal's structure and ground state.", "Nearly all the compounds of Ra from which the hull is built are copies of like elements' compounds, so a missing competing phase is likelier than usual.", "The gap of a halide in r²SCAN+rVV10 is typically 25 to 35% too narrow, by our tests."], "values": {"electron_mass_mₑ": 0.45, "electron_masses_by_direction_mₑ": {"in the ab plane": 0.4, "along c": 0.59}, "electron_density_of_states_mass_mₑ": 0.43, "effective_density_of_conduction_states_at_300_K_per_cm3": 7.2e+18, "conduction_bottom_at": "Γ", "distance_to_the_next_conduction_band_eV": 0.4, "hole_mass_mₑ": 2.6, "hole_masses_by_direction_mₑ": {"in the ab plane": 2.0, "along c": 5.4}, "hole_density_of_states_mass_mₑ": 4.9, "effective_density_of_valence_states_at_300_K_per_cm3": 2.7e+20, "valence_top_at": "zone-boundary point k = (0, 0.5, 1)", "distance_to_the_next_valence_band_eV": 0.06}, "structure": {"cell": {"a": 5, "c": 60.965}, "sites": [["Ra", "3a", 0, 0, 0], ["Sr", "6c", 0, 0, 0.1989], ["Sr", "6c", 0, 0, 0.4033], ["Cl", "6c", 0, 0, 0.054], ["Cl", "6c", 0, 0, 0.1501], ["Cl", "6c", 0, 0, 0.2477], ["Cl", "6c", 0, 0, 0.3539], ["Cl", "6c", 0, 0, 0.4521]], "relaxed_in": "r²SCAN+rVV10", "starting_structure": "a guess, made by putting other elements into another crystal's structure, with its cell estimated from like compounds, by learned potentials and a fit to DFT's volumes"}, "ground_state": {"method": "r²SCAN+rVV10", "program": "dft", "energy_above_hull_meV_per_atom": 21, "magnetic_order": "none"}, "run_times": {"this_property": ["r²SCAN+rVV10 single point with band energies, 5 runs (15 atoms, 25 k-points): from 17 s (bands at 21 k-points) to 81 s (bands at 320 k-points) on 16 vCPUs, summing to 3.8 min.", "BoltzTraP2, band interpolation and Boltzmann transport (15 atoms, 9 bands, 331 irreducible k-points): 4 s on 4 vCPUs (AMD EPYC).", "Together these used 60 vCPU-minutes."]}}